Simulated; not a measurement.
{"title": "Diffusion of Ga through Ta₂C, as an interstitial", "series": ["Ga in conducting carbides, between the sites", "Guests in Ta₂C, between the sites"], "method": "Plane-wave PAW DFT in our DFT code, in a neutral periodic cell of the ideal crystal, of fixed size, at 0 K, with no zero-point energy or spin–orbit coupling. The learned potentials PET-MAD-S 1.6 and PET-OMat-S 1.0 proposed starting structures, and give none of the values. r²SCAN relaxed them with quicker settings: a 2×2×2 k-mesh, a smearing of 0.2 eV, coarser grids, larger cores for a host's late metals, and plane waves that fade out around 390 eV. r²SCAN's energies are single points at those structures, on a 6×6×6 mesh (interpolated from a coarser one) with that cutoff at 390 eV and a search for lower electronic and magnetic states, and are extrapolated from a smearing of 0.1 eV to none. PBEsol, RPBE and optB86b-vdW gave single points on the coarse mesh, with spin only where r²SCAN has moments and with those structures stretched to each one's own lattice, and take r²SCAN's correction for the mesh. Tantalum has 13 valence electrons.", "search": "As the barrier was high, each potential led a search of its own. In the one that is kept, the potential found 29 forms and tried 158 paths between them. Over both, r²SCAN made 36 relaxations, screened the saddles that could matter by single points, and made 16 climbing-image elastic bands, from bent starts. No saddle's vibrations were calculated. The search lets the guest push out a host atom that stays near, but adds no other defect to the ideal crystal. This is diffusion through the perfect lattice, while in a real film grain boundaries are often much faster.", "definitions": "The migration barrier is the highest saddle of the lowest path found on which the guest can travel without end, over the defect's lowest form. The highest saddle over the guest's own element is the solution energy plus the barrier. The guest comes from orthorhombic (α) Ga. The host's formation energy takes its carbon from diamond. A relaxation volume is by how much the defect would swell the crystal at a fixed shape (which the bulk modulus also assumes), and directions are on the conventional cell's three axes.", "known_errors": "Interstitials' barriers in compounds haven't been checked against measurements. In tests, a final mesh 1.6 times as dense moved 9 barriers by 0.01 eV on average (0.4% of their size, and 0.03 eV at most), and 21 vacancies' formation energies by 0.03 eV on average (1.4% of their size, and 0.13 eV at most). Cells of twice the size moved 14 barriers by 0.09 eV on average (3.0% of their size, and 0.39 eV at most), and 12 vacancies' formation energies by 0.07 eV on average (2.3% of their size, and 0.29 eV at most). VASP in our DFT code's place moved 7 barriers by 0.01 eV on average (0.3% of their size, and 0.02 eV at most), and 4 vacancies' formation energies by 0.01 eV on average (0.3% of their size, and 0.02 eV at most). The search can miss a lower path or form. Of 53 routes that a test searched again, twice as hard and with other potentials, 4 ended with a saddle or a resting form over 0.1 eV lower, and 2 with one that much higher, by up to 23% of the barrier. ", "host": {"name": "Ta₂C", "structure": "anti-CdI₂ type", "space_group": "P-3m1 (164)", "r²SCAN lattice constants, Å": [3.11, 3.11, 4.942], "r²SCAN bulk modulus, GPa": 270, "supercell": "108 sites, at least 11.85 Å from their images", "formation energy, eV per atom": {"r²SCAN": -0.73, "PBEsol": -0.67, "RPBE": -0.66, "optB86b-vdW": -0.66}, "r²SCAN mean Bader charges, e": {"Ta": 1.0, "C": -2.01}, "r²SCAN chemical potentials, in eV from the pure elements'": {"Ta-rich": {"Ta": 0.0, "C": -2.19}, "C-rich": {"Ta": -1.1, "C": 0.0}}}, "values": {"migration barrier, eV": {"r²SCAN": 3.48, "PBEsol": 3.66, "RPBE": 3.35, "optB86b-vdW": 3.61}, "solution energy, eV": {"r²SCAN": 5.03, "PBEsol": 4.48, "RPBE": 4.89, "optB86b-vdW": 4.57}, "highest saddle over the guest's own element, eV": {"r²SCAN": 8.51, "PBEsol": 8.15, "RPBE": 8.24, "optB86b-vdW": 8.18}, "directions": "That barrier is for travel within the (0 0 1) plane or any equivalent.", "migration barrier in all three dimensions (an upper bound), eV": {"r²SCAN": 3.89, "PBEsol": 4.14, "RPBE": 3.69, "optB86b-vdW": 3.93}, "agreement": "r²SCAN, PBEsol, RPBE and optB86b-vdW put the migration barrier from 3.35 to 3.66 eV, a spread of 9% of r²SCAN's value."}, "rates": {"about": "Each is log₁₀ of a rate in s⁻¹, as ν exp(−E/kT) with that functional's energy. ν is 5 THz, the frequency in a sine-shaped well of the limiting hop's r²SCAN height, length and mass. That leaves out the entropy and the number of equivalent hops, which can add two or more decades, and an error of 0.1 eV is 0.75 decades at 400 °C.", "one interstitial's passages over the highest saddle": {"100 °C": {"r²SCAN": -34.3, "PBEsol": -36.8, "RPBE": -32.6, "optB86b-vdW": -36.0}, "400 °C": {"r²SCAN": -13.4, "PBEsol": -14.7, "RPBE": -12.4, "optB86b-vdW": -14.3}, "800 °C": {"r²SCAN": -3.7, "PBEsol": -4.5, "RPBE": -3.0, "optB86b-vdW": -4.2}}}, "the lowest form, in r²SCAN": {"form": "The guest is on a site of C, 0.11 Å from its centre. An atom of C (2.5 Å from the guest) lies off the sites, 2.2 Å from an atom of Ta.", "guest's nearest atoms' distances, Å": {"Ta": [2.37, 2.37, 2.37, 2.41, 2.41, 2.41], "C": [2.49]}, "guest's Bader charge, e": -0.83, "guest's Bader volume, Å³": 14.0, "guest's moment, μB": 0.0, "relaxation volume, Å³": 14.9, "atoms around the guest (x y z from it, Å)": "Ta 1.74 1.00 -1.26; Ta -1.74 1.00 -1.26; Ta 0.00 -2.00 -1.26; Ta 0.00 1.93 1.45; Ta -1.67 -0.97 1.45; Ta 1.67 -0.97 1.45; C 0.00 0.00 2.49; C 3.15 0.00 0.10; C 1.57 2.73 0.10; C 1.57 -2.73 0.10; C -1.57 2.73 0.10; C -3.15 0.00 0.10; C -1.57 -2.73 0.10"}, "the highest saddle, in r²SCAN": {"on a hop in which": "the guest moves 3.11 Å", "guest's nearest atoms' distances, Å": {"Ta": [2.15, 2.15, 2.65, 2.65, 2.65, 2.66]}, "guest's Bader charge, e": -1.0, "guest's Bader volume, Å³": 15.7, "guest's moment, μB": 0.0, "relaxation volume, Å³": 22.6, "atoms around the guest (x y z from it, Å)": "Ta 1.00 -0.58 1.81; Ta -1.00 0.58 -1.81; Ta -0.75 2.22 1.25; Ta -2.29 -0.46 1.25; Ta 0.75 -2.22 -1.25; Ta 2.29 0.46 -1.25; C -0.77 -1.38 2.63; C 0.82 1.36 2.63; C -0.81 -1.36 -2.64; C 0.77 1.38 -2.64; Ta -2.32 -2.21 -1.25; Ta -0.75 -3.12 1.25; Ta 2.32 2.21 1.25; Ta 0.75 3.11 -1.25"}, "path": {"about": "Energies here are r²SCAN's with the quicker settings, over form A, which is the lowest with the final ones. These hops can be repeated without end, and each round advances the guest by 1.56 Å along [0 1 0] on average.", "forms": {"A": {"energy, eV": 0.0, "form": "The guest is on a site of C, 0.11 Å from its centre. An atom of C (2.5 Å from the guest) lies off the sites, 2.2 Å from an atom of Ta."}, "B": {"energy, eV": -0.03, "form": "The guest lies off the sites, 2.17 Å from the nearest."}}, "hops": [{"from": "B", "to": "B", "in which": "the guest moves 3.11 Å", "top, eV": 3.44}]}, "run_times": ["r²SCAN relaxation of the perfect supercell, in our DFT code (108 atoms): 64 s on 16 vCPUs (AMD EPYC).", "r²SCAN single points at the full cutoff, on the fine mesh with a search for lower electronic states, and on the coarse mesh, in our DFT code (108 atoms): 641 s on 16 vCPUs (AMD EPYC).", "single points in PBEsol, RPBE, optB86b-vdW, in our DFT code (108 atoms): 114 s on 8 vCPUs (AMD EPYC).", "relaxations of a reference crystal or molecule in each functional, in our DFT code, 8 runs (1 to 8 atoms): 4 to 217 s each on 8 vCPUs (AMD EPYC, Intel Xeon).", "a search for forms and paths with the learned potential PET-OMat-S 1.0, which only proposes structures (109 atoms): 919 s on 8 vCPUs (Intel Xeon).", "a stretch of the search for the lowest path, which is many r²SCAN relaxations and elastic bands, in our DFT code, 2 runs (109 atoms): 158 to 333 s each on one H100.", "a search for forms and paths with the learned potential PET-MAD-S 1.6, which only proposes structures (109 atoms): 4,062 s on 8 vCPUs (AMD EPYC).", "r²SCAN single points at the full cutoff, on the fine mesh with a search for lower electronic states, and on the coarse mesh, in our DFT code, 6 runs (109 atoms): 26 to 33 s each on one H100.", "single points in PBEsol, RPBE, optB86b-vdW, in our DFT code (109 atoms): 36 s on one H100."]}